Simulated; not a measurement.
{"series": "Thermal ALD from Ru(acac)3 and O2 and then H2", "what_changes": "the film or its face", "about": "These values are gathered from the members' own records, and the series may have further members that aren't given here. A pair of members is compared in the methods that have both. The methods disagree on it if two put it in opposite orders, each by more than any stated margin, and it's otherwise too close to tell if one is within that margin. Signs are counted likewise. A percentage is null where the mean size is within the margin. Agreement between methods doesn't show that they're right.", "quantities": [{"quantity": "the lowest temperature at which the film grows, limited or not, in K", "methods_and_checks": ["Our own mean-field simulations of thermal ALD on one face of the film, every 25 °C from 50 to 650 °C, with rate constants from plane-wave DFT: rev-vdW-DF2's structures and vibrations, and each functional's single points. Doses are 10 Pa of the precursor for 2 s and 100 Pa of each co-reactant for 10 s. optB88-vdW is close kin to rev-vdW-DF2, and RPBE has no dispersion, which can give a molecule a false barrier to landing. The model has only the film's own surface and buries free carbon only where a quantity says so, so it can miss the decomposition that ends a real window. It assumes that by-products never return, so that an uphill cycle can run, that a dose of Si or B limits itself, and that just one layer of a compound film can react in a cycle, and mixes freely. It also assumes that H and a co-reactant's own species don't crowd the precursor's, though in DFT's layers they do. Many windows rest on that, so a note gives rev-vdW-DF2's value with shared crowding where it differs. Each cycle has its own list of steps, whose choice can change a carbon-bearing precursor's growth hundreds of times, and decide whether there is any. A full layer can jam, since a step's products need their whole size in it, which can give a false lack of growth. Growth can be very sensitive to those sizes: making one residue 7% smaller cut one cycle's a hundredfold, and giving fragments that differ only in H their own sizes, in place of one, moved some onsets by over 200 K, in several functionals alike. Growth counts as the film's where it's near its composition, the precursor doesn't go on depositing with its residues, and no one foreign solid stays favoured, with over one atom a nm² of its foreign elements on the face, through all the doses (in unlimited growth, the precursor's) of the last cycle, or of most of the last ones where they swing. One usually is after some dose, so a real film may be impure. Growth doesn't count as self-limited where a longer dose of the precursor, or of a co-reactant with Al or Zn, was found to raise the deposit steeply, to several layers. All four functionals put every checked deposition from a halide, a carbonyl or RuO4 too far uphill, by about half of its enthalpy's mean size, so a lack of growth, or etching, may be false even where they agree. This model missed our pass mark against published processes (70% of each outcome right, and temperatures within 50 K, better than guessing their median and 75% in order). So did an earlier version, whose cases guided its changes. It ran at its own doses, on flat faces, and is fitted to no case, but wasn't built blind to any. Growth counted, self-limited or not, at any temperature that the paper tried, unless one foreign solid stayed favoured. The figures are rev-vdW-DF2's. Its new cases are too few for a pass. Of 6 processes that grew the metal, it grew it in 3, but all of those are just old cases with one more dose. In 6 that grew an oxide or a nitride, it grew no metal, but nothing else either. For 7 precursors, its temperatures of decomposition were a mean 219 K from the published ones (42% of the absolute temperature; +162 K with its sign), or 120 K (23%; +40 K) if their carbon can become graphite, against 85 K for guessing their median. Many of the published ones are only upper bounds, and one is disputed. On the old cases, which are no test of the changes, it grew the metal in 19 of the 24 that did (RPBE in 4, and rev-vdW-DF2 in 2 if every adsorbate crowds every other), and wrongly in 3 of the 11 that didn't. It was off by 78 K (16%; +58 K) in 18 lowest reported temperatures of growth, against 47 K for guessing, and by 267 K (50%; +255 K) in 8 of decomposition, or 126 K (24%; +37 K) with graphite, against 86 K. Temperatures outside 50 to 650 °C count as those ends, and without graphite 9 of the 15 precursors didn't decompose below 650 °C. Most of the processes that grew the metal burn the ligands of Ru, Rh or Ir, and none confirms the model's growth from a chloride, or of a silicide or an aluminide. The model also missed our pass mark on published processes for Co, Cu, Ni, Pt, W and four nitrides, with no silicide or aluminide among them. They were listed beforehand, but the model was then changed after runs on closely related cycles, and a few weren't calculated. In rev-vdW-DF2 it grew the metal in 13 of 15 that did (7 if every adsorbate crowds every other, and 4 in RPBE), though two of those were only a Cu precursor's own decomposition. The count stayed at 13 until more of nitrogen's steps were added, which made it 14, but that came after these results had been seen, so the gain is no test. It grew the metal in just 2 of 12 more that had been set aside as poorer tests. It grew a conducting nitride in 2 of 10 that did, and only from 450 °C. Of 28 that gave an oxide, another nitride or nothing, it wrongly grew the conductor in 11 (4 with that crowding), and nothing in 14. With O₂ or O₃ as the only co-reactant, all 12 processes of Co, Cu, Ni and W really gave oxides, but it gave the metal in 7. It was off by a mean 122 K (23% of the absolute temperature; +89 K with its sign) in 11 lowest reported temperatures of growth, most of all on the nitrides, against 79 K for guessing their median. In 11 temperatures of decomposition, many only bounds and none on Cu or Ni, it was off by 264 K (51%; +264 K), or 135 K (26%; +84 K) with graphite, against 66 K. Those figures count as 650 °C the 2 that didn't grow below that, and the 7 that didn't decompose (1 with graphite)."], "members": [{"member": "Ru(0001)", "note": "None up to 923 K in RPBE. With shared crowding, 573 K. The cycles already deposit from 423 K in optB88-vdW (solid RuO2), and only the favouring of that solid keeps this from counting. How much of it would form wasn't calculated. At 275 °C rev-vdW-DF2 favours solid C after Ru(acac)3, by 0.83 eV an atom; and RuO2 after O2, by 0.70 eV an atom. The model keeps such atoms on top, for another dose to remove, so a real film may be less pure, or that solid. The precursor's carbon has no sink in the model's main runs, so any that stays shuts the face, and limits the growth by assumption. A lack of deposition by the precursor alone, or a window's upper end, is therefore no sign that it's stable. In the other limit, if its carbon can also become graphite with no barrier, which may be too easy, the precursor alone first goes on depositing at 175 °C in rev-vdW-DF2. Only bare C atoms and chains become graphite, so any other fragments can jam the face, and delay that by over 100 K. RuO2 leaves as fast as its vapour pressure in the model allows at 500 °C in RPBE. That rate is an upper bound, and the pressure can be several powers of ten off, so any etching, onset or end of growth there is unsure. Up to 400 °C the film is etched as RuO4 in only some functionals (350 to 400 °C in RPBE), so that may be their error.", "rev-vdW-DF2": 423.0, "r²SCAN+rVV10": 448.0, "optB88-vdW": 448.0}, {"member": "Ru(10-11)", "note": "With shared crowding, 648 K. At 275 °C rev-vdW-DF2 favours solid C after Ru(acac)3, by 0.56 eV an atom; and RuO2 after O2, by 0.70 eV an atom. The model keeps such atoms on top, for another dose to remove, so a real film may be less pure, or that solid. As the precursor lands, a ligand already lets go of much of its hold on the metal, so its binding includes that, and its first barriers aren't those of the whole molecule. Whether a search finds such a form is partly chance, and can make similar precursors' binding differ by over 2 eV. The precursor's carbon has no sink in the model's main runs, so any that stays shuts the face, and limits the growth by assumption. A lack of deposition by the precursor alone, or a window's upper end, is therefore no sign that it's stable. In the other limit, if its carbon can also become graphite with no barrier, which may be too easy, the precursor alone first goes on depositing at 175 °C in rev-vdW-DF2. Only bare C atoms and chains become graphite, so any other fragments can jam the face, and delay that by over 100 K. RuO3 leaves as fast as its vapour pressure in the model allows at 625 to 650 °C in r²SCAN+rVV10. That rate is an upper bound, and the pressure can be several powers of ten off, so any etching, onset or end of growth there is unsure. Up to 400 °C the film is etched as RuO4 in only some functionals (350 to 400 °C in RPBE), so that may be their error. Near or below the simulated amounts of O*, DFT's layers rebuild the face or react, so their saturation is unsure, and a real face may go on reacting.", "rev-vdW-DF2": 423.0, "r²SCAN+rVV10": 448.0, "optB88-vdW": 423.0, "RPBE": 423.0}, {"member": "Ru(10-15)", "note": "With shared crowding, 523 K. At 275 °C rev-vdW-DF2 favours solid C after Ru(acac)3, by 0.57 eV an atom; and RuO2 after O2, by 0.70 eV an atom. The model keeps such atoms on top, for another dose to remove, so a real film may be less pure, or that solid. In the model all sites are alike, and each fragment and top has the best place that was found, so on this face every site can act as the step's edge, and the terraces have no paths of their own. As the precursor lands, a ligand already lets go of much of its hold on the metal, so its binding includes that, and its first barriers aren't those of the whole molecule. Whether a search finds such a form is partly chance, and can make similar precursors' binding differ by over 2 eV. The precursor's carbon has no sink in the model's main runs, so any that stays shuts the face, and limits the growth by assumption. A lack of deposition by the precursor alone, or a window's upper end, is therefore no sign that it's stable. In the other limit, if its carbon can also become graphite with no barrier, which may be too easy, the precursor alone first goes on depositing at 250 °C in rev-vdW-DF2. Only bare C atoms and chains become graphite, so any other fragments can jam the face, and delay that by over 100 K. RuO2 or RuO3 leaves as fast as its vapour pressure in the model allows at 550 to 650 °C in rev-vdW-DF2; 600 to 650 °C in r²SCAN+rVV10; 525 to 650 °C in optB88-vdW; 400 to 575 °C in RPBE. That rate is an upper bound, and the pressure can be several powers of ten off, so any etching, onset or end of growth there is unsure. Up to 400 °C the film is etched as RuO4 in only some functionals (250 to 400 °C in RPBE), so that may be their error.", "rev-vdW-DF2": 423.0, "r²SCAN+rVV10": 448.0, "optB88-vdW": 448.0, "RPBE": 448.0}], "agreement": {"margin": 25.0, "all methods but RPBE": {"on_each_member's_sign": {"agree": 3, "disagree": 0}, "on_each_pair's_order": {"agree": 0, "disagree": 0, "too_close_to_tell": 3}}, "all methods": {"on_each_member's_sign": {"agree": 3, "disagree": 0}, "on_each_pair's_order": {"agree": 0, "disagree": 0, "too_close_to_tell": 3}}, "r²SCAN+rVV10 against rev-vdW-DF2": {"on_each_member's_sign": {"agree": 3, "disagree": 0}, "on_each_pair's_order": {"agree": 0, "disagree": 0, "too_close_to_tell": 3}, "mean_difference": 25.0, "mean_absolute_difference_as_percent_of_the_mean_size": 5.9, "mean_absolute_difference_in_changes_between_members_as_percent_of_their_mean_size": null}, "optB88-vdW against rev-vdW-DF2": {"on_each_member's_sign": {"agree": 3, "disagree": 0}, "on_each_pair's_order": {"agree": 0, "disagree": 0, "too_close_to_tell": 3}, "mean_difference": 16.7, "mean_absolute_difference_as_percent_of_the_mean_size": 3.9, "mean_absolute_difference_in_changes_between_members_as_percent_of_their_mean_size": null}, "RPBE against rev-vdW-DF2": {"on_each_member's_sign": {"agree": 2, "disagree": 0}, "on_each_pair's_order": {"agree": 0, "disagree": 0, "too_close_to_tell": 1}, "mean_difference": 12.5, "mean_absolute_difference_as_percent_of_the_mean_size": 3.0, "mean_absolute_difference_in_changes_between_members_as_percent_of_their_mean_size": null}}}, {"quantity": "the lowest temperature at which one dose of the precursor by itself leaves a C atom a nm² in broken ligands, in K", "methods_and_checks": ["Our own mean-field simulations of thermal ALD on one face of the film, every 25 °C from 50 to 650 °C, with rate constants from plane-wave DFT: rev-vdW-DF2's structures and vibrations, and each functional's single points. Doses are 10 Pa of the precursor for 2 s and 100 Pa of each co-reactant for 10 s. optB88-vdW is close kin to rev-vdW-DF2, and RPBE has no dispersion, which can give a molecule a false barrier to landing. The model has only the film's own surface and buries free carbon only where a quantity says so, so it can miss the decomposition that ends a real window. It assumes that by-products never return, so that an uphill cycle can run, that a dose of Si or B limits itself, and that just one layer of a compound film can react in a cycle, and mixes freely. It also assumes that H and a co-reactant's own species don't crowd the precursor's, though in DFT's layers they do. Many windows rest on that, so a note gives rev-vdW-DF2's value with shared crowding where it differs. Each cycle has its own list of steps, whose choice can change a carbon-bearing precursor's growth hundreds of times, and decide whether there is any. A full layer can jam, since a step's products need their whole size in it, which can give a false lack of growth. Growth can be very sensitive to those sizes: making one residue 7% smaller cut one cycle's a hundredfold, and giving fragments that differ only in H their own sizes, in place of one, moved some onsets by over 200 K, in several functionals alike. Growth counts as the film's where it's near its composition, the precursor doesn't go on depositing with its residues, and no one foreign solid stays favoured, with over one atom a nm² of its foreign elements on the face, through all the doses (in unlimited growth, the precursor's) of the last cycle, or of most of the last ones where they swing. One usually is after some dose, so a real film may be impure. Growth doesn't count as self-limited where a longer dose of the precursor, or of a co-reactant with Al or Zn, was found to raise the deposit steeply, to several layers. All four functionals put every checked deposition from a halide, a carbonyl or RuO4 too far uphill, by about half of its enthalpy's mean size, so a lack of growth, or etching, may be false even where they agree. This model missed our pass mark against published processes (70% of each outcome right, and temperatures within 50 K, better than guessing their median and 75% in order). So did an earlier version, whose cases guided its changes. It ran at its own doses, on flat faces, and is fitted to no case, but wasn't built blind to any. Growth counted, self-limited or not, at any temperature that the paper tried, unless one foreign solid stayed favoured. The figures are rev-vdW-DF2's. Its new cases are too few for a pass. Of 6 processes that grew the metal, it grew it in 3, but all of those are just old cases with one more dose. In 6 that grew an oxide or a nitride, it grew no metal, but nothing else either. For 7 precursors, its temperatures of decomposition were a mean 219 K from the published ones (42% of the absolute temperature; +162 K with its sign), or 120 K (23%; +40 K) if their carbon can become graphite, against 85 K for guessing their median. Many of the published ones are only upper bounds, and one is disputed. On the old cases, which are no test of the changes, it grew the metal in 19 of the 24 that did (RPBE in 4, and rev-vdW-DF2 in 2 if every adsorbate crowds every other), and wrongly in 3 of the 11 that didn't. It was off by 78 K (16%; +58 K) in 18 lowest reported temperatures of growth, against 47 K for guessing, and by 267 K (50%; +255 K) in 8 of decomposition, or 126 K (24%; +37 K) with graphite, against 86 K. Temperatures outside 50 to 650 °C count as those ends, and without graphite 9 of the 15 precursors didn't decompose below 650 °C. Most of the processes that grew the metal burn the ligands of Ru, Rh or Ir, and none confirms the model's growth from a chloride, or of a silicide or an aluminide. The model also missed our pass mark on published processes for Co, Cu, Ni, Pt, W and four nitrides, with no silicide or aluminide among them. They were listed beforehand, but the model was then changed after runs on closely related cycles, and a few weren't calculated. In rev-vdW-DF2 it grew the metal in 13 of 15 that did (7 if every adsorbate crowds every other, and 4 in RPBE), though two of those were only a Cu precursor's own decomposition. The count stayed at 13 until more of nitrogen's steps were added, which made it 14, but that came after these results had been seen, so the gain is no test. It grew the metal in just 2 of 12 more that had been set aside as poorer tests. It grew a conducting nitride in 2 of 10 that did, and only from 450 °C. Of 28 that gave an oxide, another nitride or nothing, it wrongly grew the conductor in 11 (4 with that crowding), and nothing in 14. With O₂ or O₃ as the only co-reactant, all 12 processes of Co, Cu, Ni and W really gave oxides, but it gave the metal in 7. It was off by a mean 122 K (23% of the absolute temperature; +89 K with its sign) in 11 lowest reported temperatures of growth, most of all on the nitrides, against 79 K for guessing their median. In 11 temperatures of decomposition, many only bounds and none on Cu or Ni, it was off by 264 K (51%; +264 K), or 135 K (26%; +84 K) with graphite, against 66 K. Those figures count as 650 °C the 2 that didn't grow below that, and the 7 that didn't decompose (1 with graphite)."], "members": [{"member": "Ru(0001)", "note": "None up to 923 K in RPBE. Perhaps lower in rev-vdW-DF2, r²SCAN+rVV10 and optB88-vdW. The precursor's carbon has no sink in the model's main runs, so any that stays shuts the face, and limits the growth by assumption. A lack of deposition by the precursor alone, or a window's upper end, is therefore no sign that it's stable. In the other limit, if its carbon can also become graphite with no barrier, which may be too easy, the precursor alone first goes on depositing at 175 °C in rev-vdW-DF2. Only bare C atoms and chains become graphite, so any other fragments can jam the face, and delay that by over 100 K.", "rev-vdW-DF2": 323.0, "r²SCAN+rVV10": 323.0, "optB88-vdW": 323.0}, {"member": "Ru(10-11)", "note": "Perhaps lower in rev-vdW-DF2, r²SCAN+rVV10, optB88-vdW and RPBE. As the precursor lands, a ligand already lets go of much of its hold on the metal, so its binding includes that, and its first barriers aren't those of the whole molecule. Whether a search finds such a form is partly chance, and can make similar precursors' binding differ by over 2 eV. The precursor's carbon has no sink in the model's main runs, so any that stays shuts the face, and limits the growth by assumption. A lack of deposition by the precursor alone, or a window's upper end, is therefore no sign that it's stable. In the other limit, if its carbon can also become graphite with no barrier, which may be too easy, the precursor alone first goes on depositing at 175 °C in rev-vdW-DF2. Only bare C atoms and chains become graphite, so any other fragments can jam the face, and delay that by over 100 K. Near or below the simulated amounts of O*, DFT's layers rebuild the face or react, so their saturation is unsure, and a real face may go on reacting.", "rev-vdW-DF2": 323.0, "r²SCAN+rVV10": 323.0, "optB88-vdW": 323.0, "RPBE": 323.0}, {"member": "Ru(10-15)", "note": "Perhaps lower in rev-vdW-DF2, r²SCAN+rVV10, optB88-vdW and RPBE. In the model all sites are alike, and each fragment and top has the best place that was found, so on this face every site can act as the step's edge, and the terraces have no paths of their own. As the precursor lands, a ligand already lets go of much of its hold on the metal, so its binding includes that, and its first barriers aren't those of the whole molecule. Whether a search finds such a form is partly chance, and can make similar precursors' binding differ by over 2 eV. The precursor's carbon has no sink in the model's main runs, so any that stays shuts the face, and limits the growth by assumption. A lack of deposition by the precursor alone, or a window's upper end, is therefore no sign that it's stable. In the other limit, if its carbon can also become graphite with no barrier, which may be too easy, the precursor alone first goes on depositing at 250 °C in rev-vdW-DF2. Only bare C atoms and chains become graphite, so any other fragments can jam the face, and delay that by over 100 K.", "rev-vdW-DF2": 323.0, "r²SCAN+rVV10": 323.0, "optB88-vdW": 323.0, "RPBE": 323.0}], "agreement": {"margin": 25.0, "all methods but RPBE": {"on_each_member's_sign": {"agree": 3, "disagree": 0}, "on_each_pair's_order": {"agree": 0, "disagree": 0, "too_close_to_tell": 3}}, "all methods": {"on_each_member's_sign": {"agree": 3, "disagree": 0}, "on_each_pair's_order": {"agree": 0, "disagree": 0, "too_close_to_tell": 3}}, "r²SCAN+rVV10 against rev-vdW-DF2": {"on_each_member's_sign": {"agree": 3, "disagree": 0}, "on_each_pair's_order": {"agree": 0, "disagree": 0, "too_close_to_tell": 3}, "mean_difference": 0.0, "mean_absolute_difference_as_percent_of_the_mean_size": 0.0, "mean_absolute_difference_in_changes_between_members_as_percent_of_their_mean_size": null}, "optB88-vdW against rev-vdW-DF2": {"on_each_member's_sign": {"agree": 3, "disagree": 0}, "on_each_pair's_order": {"agree": 0, "disagree": 0, "too_close_to_tell": 3}, "mean_difference": 0.0, "mean_absolute_difference_as_percent_of_the_mean_size": 0.0, "mean_absolute_difference_in_changes_between_members_as_percent_of_their_mean_size": null}, "RPBE against rev-vdW-DF2": {"on_each_member's_sign": {"agree": 2, "disagree": 0}, "on_each_pair's_order": {"agree": 0, "disagree": 0, "too_close_to_tell": 1}, "mean_difference": 0.0, "mean_absolute_difference_as_percent_of_the_mean_size": 0.0, "mean_absolute_difference_in_changes_between_members_as_percent_of_their_mean_size": null}}}, {"quantity": "the lowest temperature at which the precursor by itself goes on depositing if its carbon can also become graphite with no barrier, in K", "methods_and_checks": ["Our own mean-field simulations of thermal ALD on one face of the film, every 25 °C from 50 to 650 °C, with rate constants from plane-wave DFT: rev-vdW-DF2's structures and vibrations, and each functional's single points. Doses are 10 Pa of the precursor for 2 s and 100 Pa of each co-reactant for 10 s. optB88-vdW is close kin to rev-vdW-DF2, and RPBE has no dispersion, which can give a molecule a false barrier to landing. The model has only the film's own surface and buries free carbon only where a quantity says so, so it can miss the decomposition that ends a real window. It assumes that by-products never return, so that an uphill cycle can run, that a dose of Si or B limits itself, and that just one layer of a compound film can react in a cycle, and mixes freely. It also assumes that H and a co-reactant's own species don't crowd the precursor's, though in DFT's layers they do. Many windows rest on that, so a note gives rev-vdW-DF2's value with shared crowding where it differs. Each cycle has its own list of steps, whose choice can change a carbon-bearing precursor's growth hundreds of times, and decide whether there is any. A full layer can jam, since a step's products need their whole size in it, which can give a false lack of growth. Growth can be very sensitive to those sizes: making one residue 7% smaller cut one cycle's a hundredfold, and giving fragments that differ only in H their own sizes, in place of one, moved some onsets by over 200 K, in several functionals alike. Growth counts as the film's where it's near its composition, the precursor doesn't go on depositing with its residues, and no one foreign solid stays favoured, with over one atom a nm² of its foreign elements on the face, through all the doses (in unlimited growth, the precursor's) of the last cycle, or of most of the last ones where they swing. One usually is after some dose, so a real film may be impure. Growth doesn't count as self-limited where a longer dose of the precursor, or of a co-reactant with Al or Zn, was found to raise the deposit steeply, to several layers. All four functionals put every checked deposition from a halide, a carbonyl or RuO4 too far uphill, by about half of its enthalpy's mean size, so a lack of growth, or etching, may be false even where they agree. This model missed our pass mark against published processes (70% of each outcome right, and temperatures within 50 K, better than guessing their median and 75% in order). So did an earlier version, whose cases guided its changes. It ran at its own doses, on flat faces, and is fitted to no case, but wasn't built blind to any. Growth counted, self-limited or not, at any temperature that the paper tried, unless one foreign solid stayed favoured. The figures are rev-vdW-DF2's. Its new cases are too few for a pass. Of 6 processes that grew the metal, it grew it in 3, but all of those are just old cases with one more dose. In 6 that grew an oxide or a nitride, it grew no metal, but nothing else either. For 7 precursors, its temperatures of decomposition were a mean 219 K from the published ones (42% of the absolute temperature; +162 K with its sign), or 120 K (23%; +40 K) if their carbon can become graphite, against 85 K for guessing their median. Many of the published ones are only upper bounds, and one is disputed. On the old cases, which are no test of the changes, it grew the metal in 19 of the 24 that did (RPBE in 4, and rev-vdW-DF2 in 2 if every adsorbate crowds every other), and wrongly in 3 of the 11 that didn't. It was off by 78 K (16%; +58 K) in 18 lowest reported temperatures of growth, against 47 K for guessing, and by 267 K (50%; +255 K) in 8 of decomposition, or 126 K (24%; +37 K) with graphite, against 86 K. Temperatures outside 50 to 650 °C count as those ends, and without graphite 9 of the 15 precursors didn't decompose below 650 °C. Most of the processes that grew the metal burn the ligands of Ru, Rh or Ir, and none confirms the model's growth from a chloride, or of a silicide or an aluminide. The model also missed our pass mark on published processes for Co, Cu, Ni, Pt, W and four nitrides, with no silicide or aluminide among them. They were listed beforehand, but the model was then changed after runs on closely related cycles, and a few weren't calculated. In rev-vdW-DF2 it grew the metal in 13 of 15 that did (7 if every adsorbate crowds every other, and 4 in RPBE), though two of those were only a Cu precursor's own decomposition. The count stayed at 13 until more of nitrogen's steps were added, which made it 14, but that came after these results had been seen, so the gain is no test. It grew the metal in just 2 of 12 more that had been set aside as poorer tests. It grew a conducting nitride in 2 of 10 that did, and only from 450 °C. Of 28 that gave an oxide, another nitride or nothing, it wrongly grew the conductor in 11 (4 with that crowding), and nothing in 14. With O₂ or O₃ as the only co-reactant, all 12 processes of Co, Cu, Ni and W really gave oxides, but it gave the metal in 7. It was off by a mean 122 K (23% of the absolute temperature; +89 K with its sign) in 11 lowest reported temperatures of growth, most of all on the nitrides, against 79 K for guessing their median. In 11 temperatures of decomposition, many only bounds and none on Cu or Ni, it was off by 264 K (51%; +264 K), or 135 K (26%; +84 K) with graphite, against 66 K. Those figures count as 650 °C the 2 that didn't grow below that, and the 7 that didn't decompose (1 with graphite)."], "members": [{"member": "Ru(0001)", "note": "No temperature can be given in RPBE. The precursor's carbon has no sink in the model's main runs, so any that stays shuts the face, and limits the growth by assumption. A lack of deposition by the precursor alone, or a window's upper end, is therefore no sign that it's stable. In the other limit, if its carbon can also become graphite with no barrier, which may be too easy, the precursor alone first goes on depositing at 175 °C in rev-vdW-DF2. Only bare C atoms and chains become graphite, so any other fragments can jam the face, and delay that by over 100 K.", "rev-vdW-DF2": 448.0, "r²SCAN+rVV10": 498.0, "optB88-vdW": 448.0}, {"member": "Ru(10-11)", "note": "No temperature can be given in RPBE. As the precursor lands, a ligand already lets go of much of its hold on the metal, so its binding includes that, and its first barriers aren't those of the whole molecule. Whether a search finds such a form is partly chance, and can make similar precursors' binding differ by over 2 eV. The precursor's carbon has no sink in the model's main runs, so any that stays shuts the face, and limits the growth by assumption. A lack of deposition by the precursor alone, or a window's upper end, is therefore no sign that it's stable. In the other limit, if its carbon can also become graphite with no barrier, which may be too easy, the precursor alone first goes on depositing at 175 °C in rev-vdW-DF2. Only bare C atoms and chains become graphite, so any other fragments can jam the face, and delay that by over 100 K. Near or below the simulated amounts of O*, DFT's layers rebuild the face or react, so their saturation is unsure, and a real face may go on reacting.", "rev-vdW-DF2": 448.0, "r²SCAN+rVV10": 473.0, "optB88-vdW": 448.0}, {"member": "Ru(10-15)", "note": "No temperature can be given in RPBE. With shared crowding, 548 K. In the model all sites are alike, and each fragment and top has the best place that was found, so on this face every site can act as the step's edge, and the terraces have no paths of their own. As the precursor lands, a ligand already lets go of much of its hold on the metal, so its binding includes that, and its first barriers aren't those of the whole molecule. Whether a search finds such a form is partly chance, and can make similar precursors' binding differ by over 2 eV. The precursor's carbon has no sink in the model's main runs, so any that stays shuts the face, and limits the growth by assumption. A lack of deposition by the precursor alone, or a window's upper end, is therefore no sign that it's stable. In the other limit, if its carbon can also become graphite with no barrier, which may be too easy, the precursor alone first goes on depositing at 250 °C in rev-vdW-DF2. Only bare C atoms and chains become graphite, so any other fragments can jam the face, and delay that by over 100 K.", "rev-vdW-DF2": 523.0, "r²SCAN+rVV10": 548.0, "optB88-vdW": 523.0}], "agreement": {"margin": 25.0, "all methods": {"on_each_member's_sign": {"agree": 3, "disagree": 0}, "on_each_pair's_order": {"agree": 2, "disagree": 0, "too_close_to_tell": 1}}, "r²SCAN+rVV10 against rev-vdW-DF2": {"on_each_member's_sign": {"agree": 3, "disagree": 0}, "on_each_pair's_order": {"agree": 2, "disagree": 0, "too_close_to_tell": 1}, "mean_difference": 33.3, "mean_absolute_difference_as_percent_of_the_mean_size": 7.0, "mean_absolute_difference_in_changes_between_members_as_percent_of_their_mean_size": 33.3}, "optB88-vdW against rev-vdW-DF2": {"on_each_member's_sign": {"agree": 3, "disagree": 0}, "on_each_pair's_order": {"agree": 2, "disagree": 0, "too_close_to_tell": 1}, "mean_difference": 0.0, "mean_absolute_difference_as_percent_of_the_mean_size": 0.0, "mean_absolute_difference_in_changes_between_members_as_percent_of_their_mean_size": 0.0}}}, {"quantity": "the width of the film's window of self-limited growth up to 400 °C, in K (25 for each temperature in it)", "methods_and_checks": ["Our own mean-field simulations of thermal ALD on one face of the film, every 25 °C from 50 to 650 °C, with rate constants from plane-wave DFT: rev-vdW-DF2's structures and vibrations, and each functional's single points. Doses are 10 Pa of the precursor for 2 s and 100 Pa of each co-reactant for 10 s. optB88-vdW is close kin to rev-vdW-DF2, and RPBE has no dispersion, which can give a molecule a false barrier to landing. The model has only the film's own surface and buries free carbon only where a quantity says so, so it can miss the decomposition that ends a real window. It assumes that by-products never return, so that an uphill cycle can run, that a dose of Si or B limits itself, and that just one layer of a compound film can react in a cycle, and mixes freely. It also assumes that H and a co-reactant's own species don't crowd the precursor's, though in DFT's layers they do. Many windows rest on that, so a note gives rev-vdW-DF2's value with shared crowding where it differs. Each cycle has its own list of steps, whose choice can change a carbon-bearing precursor's growth hundreds of times, and decide whether there is any. A full layer can jam, since a step's products need their whole size in it, which can give a false lack of growth. Growth can be very sensitive to those sizes: making one residue 7% smaller cut one cycle's a hundredfold, and giving fragments that differ only in H their own sizes, in place of one, moved some onsets by over 200 K, in several functionals alike. Growth counts as the film's where it's near its composition, the precursor doesn't go on depositing with its residues, and no one foreign solid stays favoured, with over one atom a nm² of its foreign elements on the face, through all the doses (in unlimited growth, the precursor's) of the last cycle, or of most of the last ones where they swing. One usually is after some dose, so a real film may be impure. Growth doesn't count as self-limited where a longer dose of the precursor, or of a co-reactant with Al or Zn, was found to raise the deposit steeply, to several layers. All four functionals put every checked deposition from a halide, a carbonyl or RuO4 too far uphill, by about half of its enthalpy's mean size, so a lack of growth, or etching, may be false even where they agree. This model missed our pass mark against published processes (70% of each outcome right, and temperatures within 50 K, better than guessing their median and 75% in order). So did an earlier version, whose cases guided its changes. It ran at its own doses, on flat faces, and is fitted to no case, but wasn't built blind to any. Growth counted, self-limited or not, at any temperature that the paper tried, unless one foreign solid stayed favoured. The figures are rev-vdW-DF2's. Its new cases are too few for a pass. Of 6 processes that grew the metal, it grew it in 3, but all of those are just old cases with one more dose. In 6 that grew an oxide or a nitride, it grew no metal, but nothing else either. For 7 precursors, its temperatures of decomposition were a mean 219 K from the published ones (42% of the absolute temperature; +162 K with its sign), or 120 K (23%; +40 K) if their carbon can become graphite, against 85 K for guessing their median. Many of the published ones are only upper bounds, and one is disputed. On the old cases, which are no test of the changes, it grew the metal in 19 of the 24 that did (RPBE in 4, and rev-vdW-DF2 in 2 if every adsorbate crowds every other), and wrongly in 3 of the 11 that didn't. It was off by 78 K (16%; +58 K) in 18 lowest reported temperatures of growth, against 47 K for guessing, and by 267 K (50%; +255 K) in 8 of decomposition, or 126 K (24%; +37 K) with graphite, against 86 K. Temperatures outside 50 to 650 °C count as those ends, and without graphite 9 of the 15 precursors didn't decompose below 650 °C. Most of the processes that grew the metal burn the ligands of Ru, Rh or Ir, and none confirms the model's growth from a chloride, or of a silicide or an aluminide. The model also missed our pass mark on published processes for Co, Cu, Ni, Pt, W and four nitrides, with no silicide or aluminide among them. They were listed beforehand, but the model was then changed after runs on closely related cycles, and a few weren't calculated. In rev-vdW-DF2 it grew the metal in 13 of 15 that did (7 if every adsorbate crowds every other, and 4 in RPBE), though two of those were only a Cu precursor's own decomposition. The count stayed at 13 until more of nitrogen's steps were added, which made it 14, but that came after these results had been seen, so the gain is no test. It grew the metal in just 2 of 12 more that had been set aside as poorer tests. It grew a conducting nitride in 2 of 10 that did, and only from 450 °C. Of 28 that gave an oxide, another nitride or nothing, it wrongly grew the conductor in 11 (4 with that crowding), and nothing in 14. With O₂ or O₃ as the only co-reactant, all 12 processes of Co, Cu, Ni and W really gave oxides, but it gave the metal in 7. It was off by a mean 122 K (23% of the absolute temperature; +89 K with its sign) in 11 lowest reported temperatures of growth, most of all on the nitrides, against 79 K for guessing their median. In 11 temperatures of decomposition, many only bounds and none on Cu or Ni, it was off by 264 K (51%; +264 K), or 135 K (26%; +84 K) with graphite, against 66 K. Those figures count as 650 °C the 2 that didn't grow below that, and the 7 that didn't decompose (1 with graphite)."], "members": [{"member": "Ru(0001)", "note": "With shared crowding, 125 K. The precursor's own deposition leaves 50 K of rev-vdW-DF2's window if its carbon can also become graphite with no barrier. At 275 °C rev-vdW-DF2 favours solid C after Ru(acac)3, by 0.83 eV an atom; and RuO2 after O2, by 0.70 eV an atom. The model keeps such atoms on top, for another dose to remove, so a real film may be less pure, or that solid. The precursor's carbon has no sink in the model's main runs, so any that stays shuts the face, and limits the growth by assumption. A lack of deposition by the precursor alone, or a window's upper end, is therefore no sign that it's stable. In the other limit, if its carbon can also become graphite with no barrier, which may be too easy, the precursor alone first goes on depositing at 175 °C in rev-vdW-DF2. Only bare C atoms and chains become graphite, so any other fragments can jam the face, and delay that by over 100 K. RuO2 leaves as fast as its vapour pressure in the model allows at 500 °C in RPBE. That rate is an upper bound, and the pressure can be several powers of ten off, so any etching, onset or end of growth there is unsure. Up to 400 °C the film is etched as RuO4 in only some functionals (350 to 400 °C in RPBE), so that may be their error.", "rev-vdW-DF2": 275.0, "r²SCAN+rVV10": 250.0, "optB88-vdW": 250.0, "RPBE": 0.0}, {"member": "Ru(10-11)", "note": "With shared crowding, 50 K. The precursor's own deposition leaves 25 K of rev-vdW-DF2's window if its carbon can also become graphite with no barrier. At 275 °C rev-vdW-DF2 favours solid C after Ru(acac)3, by 0.56 eV an atom; and RuO2 after O2, by 0.70 eV an atom. The model keeps such atoms on top, for another dose to remove, so a real film may be less pure, or that solid. As the precursor lands, a ligand already lets go of much of its hold on the metal, so its binding includes that, and its first barriers aren't those of the whole molecule. Whether a search finds such a form is partly chance, and can make similar precursors' binding differ by over 2 eV. The precursor's carbon has no sink in the model's main runs, so any that stays shuts the face, and limits the growth by assumption. A lack of deposition by the precursor alone, or a window's upper end, is therefore no sign that it's stable. In the other limit, if its carbon can also become graphite with no barrier, which may be too easy, the precursor alone first goes on depositing at 175 °C in rev-vdW-DF2. Only bare C atoms and chains become graphite, so any other fragments can jam the face, and delay that by over 100 K. RuO3 leaves as fast as its vapour pressure in the model allows at 625 to 650 °C in r²SCAN+rVV10. That rate is an upper bound, and the pressure can be several powers of ten off, so any etching, onset or end of growth there is unsure. Up to 400 °C the film is etched as RuO4 in only some functionals (350 to 400 °C in RPBE), so that may be their error. Near or below the simulated amounts of O*, DFT's layers rebuild the face or react, so their saturation is unsure, and a real face may go on reacting.", "rev-vdW-DF2": 275.0, "r²SCAN+rVV10": 250.0, "optB88-vdW": 275.0, "RPBE": 25.0}, {"member": "Ru(10-15)", "note": "With shared crowding, 175 K. The precursor's own deposition leaves 125 K of rev-vdW-DF2's window if its carbon can also become graphite with no barrier. At 275 °C rev-vdW-DF2 favours solid C after Ru(acac)3, by 0.57 eV an atom; and RuO2 after O2, by 0.70 eV an atom. The model keeps such atoms on top, for another dose to remove, so a real film may be less pure, or that solid. In the model all sites are alike, and each fragment and top has the best place that was found, so on this face every site can act as the step's edge, and the terraces have no paths of their own. As the precursor lands, a ligand already lets go of much of its hold on the metal, so its binding includes that, and its first barriers aren't those of the whole molecule. Whether a search finds such a form is partly chance, and can make similar precursors' binding differ by over 2 eV. The precursor's carbon has no sink in the model's main runs, so any that stays shuts the face, and limits the growth by assumption. A lack of deposition by the precursor alone, or a window's upper end, is therefore no sign that it's stable. In the other limit, if its carbon can also become graphite with no barrier, which may be too easy, the precursor alone first goes on depositing at 250 °C in rev-vdW-DF2. Only bare C atoms and chains become graphite, so any other fragments can jam the face, and delay that by over 100 K. RuO2 or RuO3 leaves as fast as its vapour pressure in the model allows at 550 to 650 °C in rev-vdW-DF2; 600 to 650 °C in r²SCAN+rVV10; 525 to 650 °C in optB88-vdW; 400 to 575 °C in RPBE. That rate is an upper bound, and the pressure can be several powers of ten off, so any etching, onset or end of growth there is unsure. Up to 400 °C the film is etched as RuO4 in only some functionals (250 to 400 °C in RPBE), so that may be their error.", "rev-vdW-DF2": 275.0, "r²SCAN+rVV10": 250.0, "optB88-vdW": 250.0, "RPBE": 50.0}], "agreement": {"margin": 25.0, "all methods but RPBE": {"on_each_member's_sign": {"agree": 3, "disagree": 0}, "on_each_pair's_order": {"agree": 0, "disagree": 0, "too_close_to_tell": 3}}, "all methods": {"on_each_member's_sign": {"agree": 1, "disagree": 0, "too_close_to_tell": 2}, "on_each_pair's_order": {"agree": 0, "disagree": 0, "too_close_to_tell": 3}}, "r²SCAN+rVV10 against rev-vdW-DF2": {"on_each_member's_sign": {"agree": 3, "disagree": 0}, "on_each_pair's_order": {"agree": 0, "disagree": 0, "too_close_to_tell": 3}, "mean_difference": -25.0, "mean_absolute_difference_as_percent_of_the_mean_size": 9.1, "mean_absolute_difference_in_changes_between_members_as_percent_of_their_mean_size": null}, "optB88-vdW against rev-vdW-DF2": {"on_each_member's_sign": {"agree": 3, "disagree": 0}, "on_each_pair's_order": {"agree": 0, "disagree": 0, "too_close_to_tell": 3}, "mean_difference": -16.7, "mean_absolute_difference_as_percent_of_the_mean_size": 6.1, "mean_absolute_difference_in_changes_between_members_as_percent_of_their_mean_size": null}, "RPBE against rev-vdW-DF2": {"on_each_member's_sign": {"agree": 1, "disagree": 0, "too_close_to_tell": 2}, "on_each_pair's_order": {"agree": 0, "disagree": 0, "too_close_to_tell": 3}, "mean_difference": -250.0, "mean_absolute_difference_as_percent_of_the_mean_size": 90.9, "mean_absolute_difference_in_changes_between_members_as_percent_of_their_mean_size": null}}}]}